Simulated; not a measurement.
{"material": "Pnma LaCrO₃(110) on C2/c Nb₂O₅(100)", "family": "junctions of semiconductors and insulators", "design": {"substrate": "Nb2O5", "film": "LaCrO3", "fit": 1}, "method": "One abrupt interface between two stoichiometric slabs in vacuum, at 0 K, with the film strained to the substrate. Indices are on the axes of each space group's standard setting. Each crystal was relaxed beforehand in r²SCAN+rVV10 in VASP. The learned potential PET-MAD ranked its faces and endings, and with D3 chose the arrangement, and but for magnetic metals and some other magnets set the film's thinning and inner displacements and each slab's far face, which DFT holds as they are. r²SCAN+rVV10 in our DFT code (PAW, 480 eV, dipole correction) relaxed up to 6 Å on each side of the interface, and the same atoms of each slab alone, for up to three pairs of endings. The values are those of the pair with the highest work of separation less the cost of its two cuts, which is the potential's less what the bare slabs gain in DFT. Band edges are those of the unstrained bulk crystals in HSE06, plus any spin–orbit shift from r²SCAN in VASP, lined up by the atoms' potentials in each slab's middle, and followed to the interface along any field there.", "check_against_measurements": {"summary": "The valence offsets were compared with published measurements on 103 pairs, whatever face was measured, and the conduction offsets on 40, many of them derived from measured gaps. They were 0.91 and 0.93 eV off (root mean square). Half of the valence offsets were within 0.38 eV, but 19 missed by over 1 eV, and the worst by 3.9 eV. Sorted afterwards, those with a face that is said to be made neutral by a partly filled plane, or with a warning of a field, did no better than predicting no change, and those with a gap of over 6 eV were about 1.2 eV off. The work and the dipole are unchecked. About a fifth of the library was added after this comparison: most of its magnets, ordered alloys and semimetals, every crystal of over 24 atoms, and those with Pr, Nd or a noble gas.", "properties": {"valence offset": {"bar": "missed, with a mean error in a change of 0.92 eV, against a bar of 0.35 and 1.76 for predicting no change", "least_change_taken_as_resolved": "0.95 eV"}, "conduction offset": {"bar": "missed, with a mean error in a change of 0.70 eV, against a bar of 0.35 and 1.42 for predicting no change", "least_change_taken_as_resolved": "0.95 eV"}}}, "known_limit": "Our DFT code often warns that a k-mesh, which is shifted off Γ, lacks the crystal's symmetry. For 107 bulk crystals with that warning, the HSE06 gaps were within 0.1 eV of VASP's. Its effect on the slabs is untested.", "warnings": ["HSE06 can miss a magnet's gap by over 1 eV. It makes those of iron(III)'s and chromium(III)'s oxides too wide, and those of manganese(II)'s compounds too narrow.", "Nothing tests how far the two crystals would react in time, or whether this interface could be grown. Other faces, endings or oxygen contents can give very different values."], "caution": "Some of these results are doubtful; see the notes after them.", "substrate": {"formula": "Nb2O5", "space_group": "C2/c", "lattice_lengths_A": [12.77, 4.868, 5.545], "face": "(100)", "cells_in_the_ending": 1, "outer_planes_before_relaxing": "O₂, Nb₂ at 0.8 Å, O₂ at 1.2 Å, O₂ at 2.5 Å", "on_the_relaxed_bare_face": "each element's outermost atom lies at a depth of 0.0 Å for O and 0.8 Å for Nb", "hse06_gap_eV": 4.11, "r2scan_rvv10_gap_without_spin_orbit_coupling_eV": 3.09, "spin_orbit_coupling_included": true, "bare_ionisation_energy_eV": 8.83, "bare_electron_affinity_eV": 4.72}, "film": {"formula": "LaCrO3", "space_group": "Pnma", "lattice_lengths_A": [5.47, 7.74, 5.513], "face": "(110)", "cells_in_the_ending": 1, "outer_planes_before_relaxing": "LaO, O₂ at 0.3 Å, Cr₂ at 1.4 Å, LaO₃ at 2.4 Å (the cut goes through a plane of LaO₃, and leaves it partly filled, with LaO)", "on_the_relaxed_bare_face": "each element's outermost atom lies at a depth of 0.0 Å for O, 0.0 Å for La and 1.1 Å for Cr", "space_group_note": "The group is that without the spins. The cell was relaxed in a magnetic order of lower symmetry.", "note": "The lattice lengths are the unstrained crystal's, and the bare levels the strained film's.", "hse06_gap_eV": 4.41, "r2scan_rvv10_gap_without_spin_orbit_coupling_eV": 2.45, "spin_orbit_coupling_included": false, "bare_ionisation_energy_eV": 5.75, "bare_electron_affinity_eV": 1.34}, "fit": "1 cell of LaCrO₃(110) on 2 of Nb₂O₅(100), with [001] along [001], in 54.0 Å² and 174 atoms; the film is strained by +2.7% and +0.6% in the plane and −1.0% along its normal", "values": {"valence_offset_eV": 0.86, "conduction_offset_eV": 1.16, "work_of_separation_J_per_m2": 1.78, "shortest_distance_across_A": 1.95, "interface_dipole_eV": -2.22, "alignment": "staggered (type II), with the lower conduction edge in Nb₂O₅ and the higher valence edge in LaCrO₃"}, "standard_errors": {}, "definitions": {"valence_offset_eV": "The film's valence edge less the substrate's.", "conduction_offset_eV": "The film's conduction edge less the substrate's.", "work_of_separation_J_per_m2": "The energy to part the interface into two relaxed slabs, with the film still strained.", "shortest_distance_across_A": "The shortest distance between an atom of the substrate and one of the film.", "interface_dipole_eV": "How far joining raises the film's levels against the substrate's, from where a common vacuum level puts them."}, "search": ["the learned potential PET-MAD, with D3's dispersion, relaxed 48 placings of 3 pairs of endings, and has a work of separation of 1.55 J/m² for this one", "Nb₂O₅ ends, before relaxing and in one cell of its face, in O₂, Nb₂ at 0.8 Å, O₂ at 1.2 Å, O₂ at 2.5 Å", "LaCrO₃ ends, before relaxing and in one cell of its face, in LaO, O₂ at 0.3 Å, Cr₂ at 1.4 Å, LaO₃ at 2.4 Å (the cut goes through a plane of LaO₃, and leaves it partly filled, with LaO)", "the potential has no spin, and was given Ga in place of Cr"], "other_endings": ["in the same DFT with LaCrO₃ ending in LaO₂, O at 0.3 Å, Cr₂ at 1.2 Å, LaO₃ at 2.2 Å (the cut goes through a plane of La₂O₅, and leaves it partly filled, with LaO₂), which ranks 0.09 J/m² behind: valence offset +1.11 eV, conduction offset +1.41 eV, dipole −1.95 eV and work of separation 1.67 J/m², with a bare ionisation energy of 5.77 eV for LaCrO₃ and Cr–O nearest across (its joined cell's furthest atom, of O, moved 1.38 Å; less sure, for states deep in a bare slab's gap and a rearranged joined cell)", "in the same DFT with LaCrO₃ ending in LaO₂, O at 0.4 Å, Cr₂ at 1.2 Å, LaO₃ at 2.2 Å (the cut goes through a plane of La₂O₅, and leaves it partly filled, with LaO₂), which ranks 0.21 J/m² behind: valence offset +0.88 eV, conduction offset +1.18 eV, dipole −2.72 eV and work of separation 1.38 J/m², with a bare ionisation energy of 5.23 eV for LaCrO₃ and O–Nb nearest across (its joined cell's furthest atom, of O, moved 2.19 Å; less sure, for states deep in a bare slab's gap, a rearranged joined cell, the start of a reaction or of mixing and an unsettled relaxation)"], "bonding": "shortest distance across 1.95 Å (Cr–O, the film's atom first); contacts within 1.17 times their covalent radii and 0.7 Å of both atoms' shortest: Cr–O 1.9 per nm² at 1.95 Å, O–Nb 5.6 per nm² at 2.07–2.14 Å, La–O 5.6 per nm² at 2.39–2.54 Å", "magnetism": ["bulk LaCrO₃ is antiferromagnetic, with 2.7 µB on Cr, which came lowest from 4 collinear starts in VASP's r²SCAN before it was relaxed, by 28 meV for each magnetic atom; longer and non-collinear orders weren't tried, and the real crystal's may differ", "in our DFT code's spheres, which differ from VASP's, its magnetic atoms nearest the interface have 2.3 µB on Cr, against 2.1 to 2.2 µB on Cr at the bare face; inside the slab they have 2.3 µB on Cr", "LaCrO₃'s cells are counted as magnetic ones, and its slab's moments needn't cancel", "LaCrO₃'s edges leave out spin–orbit coupling", "with spins started as in the bulk, the joined cell has −6.0 µB, and its parts −6.0"], "moments_of_the_structures_atoms_bohr_magnetons": [-0.0, -0.0, -0.0, -0.0, -0.0, -0.0, -0.0, -0.0, -0.0, -0.0, 0.0, 0.0, -0.0, -0.0, -0.0, -0.0, 0.0, -0.0, -0.0, -0.0, -0.0, -0.0, -0.0, -0.0, -0.0, -0.0, -0.0, 0.0, 0.0, -0.0, -0.0, -0.0, -0.0, -0.0, 0.0, -0.0, -0.0, 0.0, -0.0, -0.01, 0.0, -0.0, -0.0, -0.0, 0.0, 0.0, -0.0, 0.0, -0.0, -0.0, -0.0, -0.0, 0.0, 0.0, -0.0, -0.0, -0.0, -0.0, -0.0, -0.0, -0.0, 0.0, -0.0, -0.0, -0.0, 0.0, -0.0, -0.0, -0.0, -0.0, -0.0, -0.0, -0.0, -0.0, -0.0, -0.0, -0.0, -0.0, 0.0, 0.0, -0.0, -0.0, 0.0, -0.0, -0.02, -0.02, -0.05, -0.03, -2.11, -2.17, 0.0, -0.01, -0.05, -0.02, -0.0, -0.01, -0.01, 0.03, 2.29, 2.28, 0.01, -0.0, -0.01, -0.0, -0.0, -0.02, -0.0, 0.01, -2.33, -2.32, 0.0, -0.0, -0.0, 0.0, 0.0, -0.0, 0.0, -0.0, 2.34, 2.33, -0.0, 0.0, -0.0, 0.0, 0.0, 0.0, -0.0, 0.0, -2.33, -2.33, 0.0, 0.0, 0.0, 0.0, 0.0, -0.0, 0.0, -0.0, 2.34, 2.33, -0.0, 0.0, -0.01, -0.0, 0.0, -0.0, -0.0, 0.0, -2.31, -2.31, 0.01, -0.0, -0.01, -0.0, 0.0, -0.01, -0.0, 0.0, 2.31, 2.29, 0.01, -0.0, -0.02, -0.0, -0.01, -0.01, -0.0, -0.01, -2.27, -2.26, -0.02, -0.02, -0.0, -0.0], "structure": {"cell_A": [[0.0, 5.545, 0.0], [-9.736, 0.0, 0.0], [0.0, 0.0, 51.84]], "symbols": "O O Nb Nb O O O O O O Nb Nb O O O O Nb Nb O O O O O O Nb Nb O O O O Nb Nb O O O O O O Nb Nb O O O O Nb Nb O O O O O O Nb Nb O O O O Nb Nb O O O O O O Nb Nb O O O O Nb Nb O O O O O O Nb Nb O O O La O O Cr Cr O La O O O O La O Cr Cr O La O O O O La O Cr Cr O La O O O O La O Cr Cr O La O O O O La O Cr Cr O La O O O O La O Cr Cr O La O O O O La O Cr Cr O La O O O O La O Cr Cr O La O O O O La O Cr Cr O O La O", "substrate_atoms": 84, "positions_from_the_learned_potential_A": [[-4.73, 5.12, 6.69], [-0.14, 2.35, 6.69], [-3.79, 3.54, 7.49], [-1.09, 0.77, 7.49], [-2.54, 2.12, 7.47], [-2.33, 4.9, 7.47], [-0.51, 0.87, 9.28], [-4.36, 3.64, 9.28], [-2.15, 2.78, 10.62], [-2.72, 0.01, 10.62], [-1.18, 1.32, 11.02], [-3.68, 4.09, 11.02], [-0.35, 4.97, 11.82], [-4.52, 2.2, 11.82], [-2.08, 1.14, 12.91], [-2.79, 3.91, 12.91], [-1.26, 4.81, 13.73], [-3.61, 2.03, 13.73], [-0.28, 3.34, 14.11], [-4.59, 0.57, 14.11], [-2.92, 2.5, 15.45], [-1.95, 5.27, 15.45], [-4.59, 4.43, 16.79], [-0.28, 1.66, 16.79], [-3.61, 2.97, 17.17], [-1.26, 0.19, 17.17], [-2.79, 1.09, 17.99], [-2.08, 3.86, 17.99], [-4.51, 2.8, 19.08], [-0.35, 0.01, 19.08], [-3.68, 0.93, 19.88], [-1.18, 3.67, 19.89], [-2.76, 4.99, 20.26], [-2.17, 2.2, 20.29], [-0.69, 4.15, 21.62], [-4.34, 1.42, 21.69], [-2.07, 0.56, 23.29], [-2.65, 3.17, 23.49], [-1.25, 4.41, 23.46], [-3.76, 1.53, 23.44], [-0.15, 2.61, 23.92], [-4.34, 5.41, 24.13], [-9.59, 5.12, 6.69], [-5.01, 2.35, 6.69], [-8.66, 3.54, 7.49], [-5.95, 0.77, 7.49], [-7.41, 2.12, 7.47], [-7.2, 4.9, 7.47], [-5.38, 0.87, 9.28], [-9.22, 3.64, 9.28], [-7.02, 2.78, 10.62], [-7.58, 0.01, 10.62], [-6.05, 1.32, 11.02], [-8.55, 4.09, 11.02], [-5.22, 4.97, 11.82], [-9.38, 2.2, 11.82], [-6.95, 1.14, 12.91], [-7.65, 3.91, 12.91], [-6.13, 4.81, 13.73], [-8.48, 2.03, 13.73], [-5.14, 3.34, 14.11], [-9.46, 0.57, 14.11], [-7.79, 2.5, 15.45], [-6.82, 5.27, 15.45], [-9.46, 4.43, 16.79], [-5.14, 1.66, 16.79], [-8.48, 2.97, 17.17], [-6.13, 0.19, 17.17], [-7.65, 1.09, 17.99], [-6.95, 3.86, 17.99], [-9.38, 2.79, 19.08], [-5.23, 0.04, 19.1], [-8.53, 0.89, 19.84], [-6.03, 3.69, 19.93], [-7.58, 4.97, 20.32], [-6.98, 2.21, 20.27], [-5.31, 4.04, 21.67], [-9.17, 1.45, 21.54], [-6.78, 0.43, 23.06], [-7.29, 3.05, 23.49], [-5.91, 4.44, 23.46], [-8.55, 1.41, 23.32], [-4.88, 2.63, 24.65], [-9.16, 5.19, 23.61], [-6.18, 2.77, 44.89], [-8.29, 3.68, 45.01], [-8.06, 0.4, 45.15], [-0.73, 2.62, 45.06], [-1.8, 3.48, 43.9], [-6.73, 1.11, 44.11], [-7.93, 2.09, 42.98], [-0.23, 0.92, 43.07], [-3.02, 4.71, 43.23], [-5.24, 1.01, 42.94], [-0.26, 4.1, 42.9], [-2.39, 2.05, 42.84], [-5.19, 3.55, 42.88], [-7.29, 4.79, 42.82], [-3.52, 0.73, 42.0], [-8.38, 3.56, 41.78], [-9.51, 2.16, 40.95], [-1.9, 3.5, 40.76], [-4.58, 5.03, 40.82], [-6.74, 3.13, 40.73], [-1.93, 0.36, 40.76], [-4.04, 2.26, 40.73], [-6.77, 0.71, 40.73], [-8.93, 4.91, 40.5], [-5.14, 3.53, 39.65], [-0.27, 0.76, 39.65], [-1.24, 2.26, 38.8], [-3.45, 0.79, 38.63], [-6.27, 4.76, 38.58], [-8.33, 1.13, 38.59], [-3.52, 3.91, 38.52], [-5.61, 2.0, 38.5], [-8.46, 3.57, 38.46], [-0.89, 5.03, 38.28], [-6.76, 0.76, 37.44], [-1.89, 3.53, 37.44], [-2.88, 2.03, 36.59], [-5.06, 3.49, 36.42], [-7.9, 5.06, 36.38], [-0.26, 3.15, 36.36], [-5.18, 0.38, 36.29], [-7.24, 2.3, 36.29], [-0.33, 0.72, 36.24], [-2.54, 4.8, 36.08], [-8.38, 3.53, 35.23], [-3.51, 0.76, 35.23], [-4.48, 2.26, 34.37], [-6.69, 0.79, 34.21], [-9.52, 4.76, 34.16], [-1.84, 1.13, 34.17], [-6.77, 3.91, 34.09], [-8.85, 2.0, 34.07], [-1.96, 3.57, 34.03], [-4.14, 5.03, 33.86], [-0.26, 0.76, 33.01], [-5.13, 3.53, 33.01], [-6.13, 2.03, 32.17], [-8.31, 3.49, 32.0], [-1.41, 5.06, 31.96], [-3.5, 3.15, 31.94], [-8.42, 0.38, 31.86], [-0.75, 2.3, 31.87], [-3.57, 0.72, 31.82], [-5.78, 4.8, 31.65], [-1.88, 3.54, 30.81], [-6.77, 0.72, 30.78], [-7.85, 2.11, 29.87], [-0.29, 0.82, 29.73], [-2.98, 4.81, 29.72], [-5.12, 1.1, 29.67], [-0.28, 3.93, 29.73], [-2.45, 2.05, 29.68], [-5.13, 3.54, 29.62], [-7.23, 4.84, 29.51], [-3.5, 0.8, 28.46], [-8.4, 3.54, 28.68], [-9.61, 2.38, 27.56], [-1.97, 3.63, 27.59], [-4.51, 4.92, 27.51], [-6.72, 3.03, 27.49], [-1.77, 0.53, 27.62], [-4.03, 2.33, 27.4], [-6.66, 0.66, 27.39], [-8.88, 5.11, 27.58], [-5.15, 3.49, 26.35], [-0.22, 0.69, 26.49], [-6.36, 4.68, 25.48], [-8.39, 1.19, 25.5], [-8.48, 3.66, 25.55], [-1.03, 4.68, 25.52]], "relaxed_positions_A": [[-4.73, 5.12, 6.69], [-0.14, 2.35, 6.69], [-3.79, 3.54, 7.49], [-1.09, 0.77, 7.49], [-2.54, 2.12, 7.47], [-2.33, 4.9, 7.47], [-0.51, 0.87, 9.28], [-4.36, 3.64, 9.28], [-2.15, 2.78, 10.62], [-2.72, 0.01, 10.62], [-1.18, 1.32, 11.02], [-3.68, 4.09, 11.02], [-0.35, 4.97, 11.82], [-4.52, 2.2, 11.82], [-2.08, 1.14, 12.91], [-2.79, 3.91, 12.91], [-1.26, 4.81, 13.73], [-3.61, 2.03, 13.73], [-0.28, 3.34, 14.11], [-4.59, 0.57, 14.11], [-2.92, 2.5, 15.45], [-1.95, 5.27, 15.45], [-4.59, 4.43, 16.79], [-0.28, 1.66, 16.79], [-3.61, 2.97, 17.17], [-1.26, 0.19, 17.17], [-2.79, 1.09, 17.99], [-2.08, 3.86, 17.99], [-4.51, 2.81, 19.08], [-0.35, 0.02, 19.09], [-3.68, 0.93, 19.88], [-1.17, 3.68, 19.9], [-2.75, 5.0, 20.26], [-2.17, 2.21, 20.28], [-0.68, 4.14, 21.63], [-4.35, 1.39, 21.67], [-2.07, 0.54, 23.31], [-2.67, 3.16, 23.47], [-1.25, 4.38, 23.48], [-3.76, 1.51, 23.42], [-0.16, 2.59, 23.95], [-4.33, 5.39, 24.14], [-9.59, 5.12, 6.69], [-5.01, 2.35, 6.69], [-8.66, 3.54, 7.49], [-5.95, 0.77, 7.49], [-7.41, 2.12, 7.47], [-7.2, 4.9, 7.47], [-5.38, 0.87, 9.28], [-9.22, 3.64, 9.28], [-7.02, 2.78, 10.62], [-7.58, 0.01, 10.62], [-6.05, 1.32, 11.02], [-8.55, 4.09, 11.02], [-5.22, 4.97, 11.82], [-9.38, 2.2, 11.82], [-6.95, 1.14, 12.91], [-7.65, 3.91, 12.91], [-6.13, 4.81, 13.73], [-8.48, 2.03, 13.73], [-5.14, 3.34, 14.11], [-9.46, 0.57, 14.11], [-7.79, 2.5, 15.45], [-6.82, 5.27, 15.45], [-9.46, 4.43, 16.79], [-5.14, 1.66, 16.79], [-8.48, 2.97, 17.17], [-6.13, 0.19, 17.17], [-7.65, 1.09, 17.99], [-6.95, 3.86, 17.99], [-9.38, 2.8, 19.08], [-5.23, 0.04, 19.09], [-8.54, 0.91, 19.87], [-6.03, 3.7, 19.93], [-7.56, 4.98, 20.32], [-6.99, 2.22, 20.27], [-5.29, 4.03, 21.66], [-9.18, 1.44, 21.56], [-6.77, 0.43, 23.02], [-7.29, 3.05, 23.48], [-5.91, 4.43, 23.45], [-8.53, 1.39, 23.35], [-4.89, 2.61, 24.63], [-9.15, 5.18, 23.61], [-6.18, 2.82, 44.85], [-8.29, 3.72, 44.97], [-8.06, 0.44, 45.11], [-0.73, 2.67, 45.03], [-1.8, 3.53, 43.86], [-6.73, 1.15, 44.07], [-7.93, 2.13, 42.94], [-0.23, 0.96, 43.03], [-3.02, 4.75, 43.19], [-5.24, 1.06, 42.9], [-0.27, 4.14, 42.86], [-2.39, 2.09, 42.8], [-5.2, 3.59, 42.84], [-7.29, 4.83, 42.78], [-3.52, 0.77, 41.96], [-8.38, 3.6, 41.74], [-9.51, 2.2, 40.91], [-1.91, 3.54, 40.72], [-4.59, 5.08, 40.78], [-6.74, 3.17, 40.69], [-1.93, 0.4, 40.72], [-4.04, 2.3, 40.7], [-6.77, 0.75, 40.69], [-8.93, 4.95, 40.46], [-5.14, 3.57, 39.61], [-0.27, 0.8, 39.61], [-1.24, 2.3, 38.76], [-3.45, 0.83, 38.59], [-6.28, 4.8, 38.54], [-8.34, 1.18, 38.55], [-3.53, 3.95, 38.48], [-5.61, 2.04, 38.46], [-8.46, 3.61, 38.42], [-0.9, 5.08, 38.24], [-6.76, 0.8, 37.4], [-1.89, 3.57, 37.4], [-2.89, 2.07, 36.56], [-5.07, 3.54, 36.38], [-7.91, 5.1, 36.34], [-0.26, 3.19, 36.32], [-5.18, 0.42, 36.25], [-7.24, 2.34, 36.25], [-0.33, 0.76, 36.2], [-2.54, 4.84, 36.04], [-8.38, 3.57, 35.19], [-3.52, 0.8, 35.19], [-4.49, 2.3, 34.33], [-6.7, 0.83, 34.17], [-9.52, 4.8, 34.12], [-1.84, 1.18, 34.13], [-6.77, 3.95, 34.05], [-8.86, 2.04, 34.03], [-1.97, 3.61, 33.99], [-4.14, 5.08, 33.82], [-0.27, 0.8, 32.97], [-5.14, 3.57, 32.97], [-6.13, 2.07, 32.13], [-8.31, 3.54, 31.96], [-1.41, 5.1, 31.92], [-3.5, 3.19, 31.9], [-8.43, 0.42, 31.82], [-0.75, 2.34, 31.83], [-3.58, 0.76, 31.78], [-5.79, 4.84, 31.61], [-1.89, 3.57, 30.79], [-6.78, 0.76, 30.76], [-7.85, 2.16, 29.82], [-0.27, 0.86, 29.71], [-3.0, 4.82, 29.7], [-5.15, 1.13, 29.65], [-0.28, 3.96, 29.68], [-2.46, 2.05, 29.66], [-5.16, 3.56, 29.6], [-7.28, 4.9, 29.5], [-3.51, 0.81, 28.5], [-8.42, 3.59, 28.63], [-9.62, 2.39, 27.52], [-2.01, 3.66, 27.59], [-4.58, 4.95, 27.53], [-6.71, 3.13, 27.49], [-1.81, 0.53, 27.59], [-4.05, 2.33, 27.41], [-6.65, 0.71, 27.37], [-8.91, 5.2, 27.55], [-5.16, 3.52, 26.34], [-0.26, 0.74, 26.46], [-6.38, 4.72, 25.45], [-8.31, 1.22, 25.48], [-8.49, 3.67, 25.55], [-1.02, 4.66, 25.52]], "largest_force_eV_per_A": 0.034}, "notes_on_the_results": {"warnings": ["Alone, the slab of LaCrO₃ has states deep in its gap, as a face that isn't fully reconstructed does. Its bare levels, the dipole and the work may therefore be far from a real surface's, and so may the line-up where the crystals hardly bond."]}, "run_times": ["structure search with the learned potential PET-MAD and D3 (174 atoms): 644 s on 16 vCPUs (AMD EPYC).", "r²SCAN+rVV10 potentials and edges of a bulk crystal in our DFT code, 2 runs (14 to 20 atoms): 8 to 41 s each on 16 vCPUs (Intel Xeon).", "HSE06 band edges of a bulk crystal in our DFT code, 2 runs (14 to 20 atoms): 19 to 23 s each on 16 vCPUs (AMD EPYC, Intel Xeon).", "r²SCAN+rVV10 relaxation of a slab in our DFT code, 10 runs (84 to 174 atoms): 118 to 4,090 s each on 16 vCPUs (Intel Xeon).", "r²SCAN+rVV10 single point of a slab in our DFT code, 7 runs (84 to 174 atoms): 36 to 686 s each on 16 vCPUs (AMD EPYC, Intel Xeon)."]}